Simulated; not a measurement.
{"material": "Pmc2₁ AlInN₂(100) [wurtzite (11-20)] on R-3m Ba₃Nb₂O₈(0001)", "family": "junctions of semiconductors and insulators", "design": {"substrate": "Ba3Nb2O8", "film": "AlInN2", "fit": 1}, "method": "One abrupt interface between two stoichiometric slabs in vacuum, at 0 K, with the film strained to the substrate. Indices are on the axes of each space group's standard setting. Each crystal was relaxed beforehand in r²SCAN+rVV10 in VASP. The learned potential PET-MAD ranked its faces and endings, and with D3 chose the arrangement, and but for magnetic metals and some other magnets set the film's thinning and inner displacements and each slab's far face, which DFT holds as they are. r²SCAN+rVV10 in our DFT code (PAW, 480 eV, dipole correction) relaxed up to 6 Å on each side of the interface, and the same atoms of each slab alone, for up to three pairs of endings. The values are those of the pair with the highest work of separation less the cost of its two cuts, which is the potential's less what the bare slabs gain in DFT. Band edges are those of the unstrained bulk crystals in HSE06, plus any spin–orbit shift from r²SCAN in VASP, lined up by the atoms' potentials in each slab's middle, and followed to the interface along any field there.", "check_against_measurements": {"summary": "The valence offsets were compared with published measurements on 103 pairs, whatever face was measured, and the conduction offsets on 40, many of them derived from measured gaps. They were 0.91 and 0.93 eV off (root mean square). Half of the valence offsets were within 0.38 eV, but 19 missed by over 1 eV, and the worst by 3.9 eV. Sorted afterwards, those with a face that is said to be made neutral by a partly filled plane, or with a warning of a field, did no better than predicting no change, and those with a gap of over 6 eV were about 1.2 eV off. The work and the dipole are unchecked. About a fifth of the library was added after this comparison: most of its magnets, ordered alloys and semimetals, every crystal of over 24 atoms, and those with Pr, Nd or a noble gas.", "properties": {"valence offset": {"bar": "missed, with a mean error in a change of 0.92 eV, against a bar of 0.35 and 1.76 for predicting no change", "least_change_taken_as_resolved": "0.95 eV"}, "conduction offset": {"bar": "missed, with a mean error in a change of 0.70 eV, against a bar of 0.35 and 1.42 for predicting no change", "least_change_taken_as_resolved": "0.95 eV"}}}, "known_limit": "Our DFT code often warns that a k-mesh, which is shifted off Γ, lacks the crystal's symmetry. For 107 bulk crystals with that warning, the HSE06 gaps were within 0.1 eV of VASP's. Its effect on the slabs is untested.", "warnings": ["Under this face, AlInN₂'s ordered cell has planes with unlike shares of In and Al, where a random alloy's are alike. So its bare levels and the values belong to this ordering and ending, and needn't be the alloy's.", "AlInN₂ is a small ordered cell, which stands for a crystal whose mixed atoms are usually disordered. Its gap and band edges may differ from a random one's by a few tenths of an eV.", "Nothing tests how far the two crystals would react in time, or whether this interface could be grown. Other faces, endings or oxygen contents can give very different values."], "caution": "Some of these results are doubtful; see the notes after them.", "substrate": {"formula": "Ba3Nb2O8", "space_group": "R-3m", "lattice_lengths_A": [6.006, 6.006, 21.349], "face": "(0001)", "cells_in_the_ending": 1, "outer_planes_before_relaxing": "Ba, O₃ at 0.7 Å, Nb at 1.3 Å, O at 2.6 Å", "on_the_relaxed_bare_face": "each element's outermost atom lies at a depth of 0.0 Å for Ba, 0.4 Å for O and 1.2 Å for Nb", "hse06_gap_eV": 6.19, "r2scan_rvv10_gap_without_spin_orbit_coupling_eV": 5.24, "spin_orbit_coupling_included": true, "bare_ionisation_energy_eV": 5.44, "bare_electron_affinity_eV": -0.75}, "film": {"formula": "AlInN2", "space_group": "Pmc2_1", "lattice_lengths_A": [3.288, 5.762, 5.368], "face": "(100)", "cells_in_the_ending": 1, "outer_planes_before_relaxing": "Al₂N₂, In₂N₂ at 1.6 Å", "on_the_relaxed_bare_face": "each element's outermost atom lies at a depth of 0.0 Å for N, 0.3 Å for Al and 1.6 Å for In", "note": "The lattice lengths are the unstrained crystal's, and the bare levels the strained film's.", "hse06_gap_eV": 2.51, "r2scan_rvv10_gap_without_spin_orbit_coupling_eV": 1.75, "spin_orbit_coupling_included": true, "bare_ionisation_energy_eV": 6.85, "bare_electron_affinity_eV": 4.33}, "fit": "2 cells of AlInN₂(100) on 2 of Ba₃Nb₂O₈(0001), with [010] along [1-210], in 62.5 Å² and 174 atoms; the film is strained by +4.2% and −3.1% in the plane and −0.4% along its normal", "values": {"valence_offset_eV": 2.61, "conduction_offset_eV": -1.06, "work_of_separation_J_per_m2": 1.05, "shortest_distance_across_A": 1.85, "interface_dipole_eV": 4.02, "alignment": "straddling (type I), with the lower conduction edge in AlInN₂ and the higher valence edge in AlInN₂"}, "standard_errors": {}, "definitions": {"valence_offset_eV": "The film's valence edge less the substrate's.", "conduction_offset_eV": "The film's conduction edge less the substrate's.", "work_of_separation_J_per_m2": "The energy to part the interface into two relaxed slabs, with the film still strained.", "shortest_distance_across_A": "The shortest distance between an atom of the substrate and one of the film.", "interface_dipole_eV": "How far joining raises the film's levels against the substrate's, from where a common vacuum level puts them."}, "search": ["the learned potential PET-MAD, with D3's dispersion, relaxed 32 placings of 2 pairs of endings, and has a work of separation of 1.05 J/m² for this one", "Ba₃Nb₂O₈ ends, before relaxing and in one cell of its face, in Ba, O₃ at 0.7 Å, Nb at 1.3 Å, O at 2.6 Å", "AlInN₂ ends, before relaxing and in one cell of its face, in Al₂N₂, In₂N₂ at 1.6 Å", "AlInN₂'s indices are on its ordered cell's axes, and its (100) is the (11-20) face of its parent wurtzite"], "other_endings": ["in the same DFT with AlInN₂ ending in In₂N₂, Al₂N₂ at 1.6 Å, which ranks 0.26 J/m² behind: valence offset +2.30 eV, conduction offset −1.37 eV, dipole +2.54 eV and work of separation 0.78 J/m², with a bare ionisation energy of 5.69 eV for AlInN₂ and In–O nearest across (its joined cell's furthest atom, of O, moved 0.83 Å)"], "bonding": "shortest distance across 1.85 Å (Al–O, the film's atom first); contacts within 1.17 times their covalent radii and 0.7 Å of both atoms' shortest: Al–O 4.8 per nm² at 1.85–1.87 Å, N–Nb 1.6 per nm² at 2.24 Å, N–Ba 4.8 per nm² at 2.62–2.93 Å, Al–Ba 1.6 per nm² at 3.00 Å", "structure": {"cell_A": [[6.006, 0.0, 0.0], [0.0, 10.403, 0.0], [0.0, 0.0, 53.76]], "symbols": "Ba O O O Nb O Ba O Nb O O O Ba Ba O O O Nb O Ba O Nb O O O Ba Ba O O O Nb O Ba O Nb O O O Ba Ba O O O Nb O Ba O Nb O O O Ba Ba O O O Nb O Ba O Nb O O O Ba Ba O O O Nb O Ba O Nb O O O Ba In In N N Al Al N N In In N N Al Al N N In In N N Al Al N N In In N N Al Al N N In In N N Al Al N N In In N N Al Al N N In In N N Al Al N N In In N N Al Al N N In In N N Al Al N N In In N N Al Al N N In In N N Al Al N N In In N N Al Al N N", "substrate_atoms": 78, "positions_from_the_learned_potential_A": [[3.0, 5.2, 7.0], [4.67, 2.22, 7.59], [1.75, 2.94, 7.6], [5.59, 5.25, 7.58], [3.0, 1.73, 8.21], [3.01, 5.19, 9.44], [6.0, 3.48, 9.65], [3.01, 1.7, 10.06], [3.0, 5.2, 11.28], [1.5, 4.33, 11.9], [4.51, 4.33, 11.9], [0.0, 1.74, 11.9], [3.0, 1.73, 12.59], [6.01, 3.47, 13.99], [1.51, 0.87, 14.69], [4.5, 0.87, 14.69], [3.0, 3.46, 14.69], [3.0, 5.2, 15.31], [6.01, 3.47, 16.55], [3.0, 1.73, 16.85], [0.0, 0.0, 17.15], [0.0, 3.47, 18.39], [4.5, 2.6, 19.01], [1.51, 2.6, 19.01], [3.0, 0.01, 19.01], [0.0, 0.0, 19.71], [3.0, 1.73, 21.1], [1.51, 4.34, 21.8], [4.5, 4.34, 21.8], [0.0, 1.73, 21.8], [5.99, 3.48, 22.42], [3.78, 1.09, 24.04], [0.07, 10.11, 23.99], [5.75, 3.82, 24.2], [3.08, 1.68, 25.64], [1.33, 1.15, 25.66], [4.07, 1.04, 27.17], [3.07, 3.47, 25.74], [0.11, 3.33, 26.55], [6.0, 10.4, 7.0], [1.67, 7.42, 7.59], [4.75, 8.14, 7.6], [2.59, 0.05, 7.58], [6.01, 6.93, 8.21], [0.01, 10.39, 9.44], [3.0, 8.68, 9.65], [0.01, 6.9, 10.06], [0.0, 0.0, 11.28], [4.5, 9.53, 11.9], [1.51, 9.53, 11.9], [3.0, 6.94, 11.9], [0.0, 6.94, 12.59], [3.0, 8.67, 13.99], [4.51, 6.07, 14.69], [1.5, 6.07, 14.69], [0.0, 8.66, 14.69], [0.0, 10.4, 15.31], [3.0, 8.67, 16.55], [0.0, 6.94, 16.85], [3.0, 5.2, 17.15], [3.0, 8.67, 18.39], [1.5, 7.8, 19.01], [4.51, 7.8, 19.01], [0.0, 5.21, 19.01], [3.0, 5.2, 19.71], [6.01, 6.94, 21.1], [4.51, 9.54, 21.8], [1.5, 9.54, 21.8], [3.0, 6.93, 21.8], [2.99, 8.67, 22.42], [5.39, 7.7, 25.04], [3.36, 5.51, 24.26], [2.65, 8.48, 24.2], [0.21, 6.98, 26.58], [4.44, 6.29, 27.14], [1.36, 5.76, 25.95], [1.01, 8.64, 27.21], [3.42, 8.8, 26.67], [1.71, 0.68, 46.73], [3.6, 8.48, 46.74], [1.57, 9.01, 46.76], [3.74, 6.41, 46.75], [0.62, 8.51, 45.22], [4.7, 0.71, 45.22], [0.43, 6.65, 45.23], [4.88, 9.25, 45.24], [1.62, 0.74, 43.56], [3.69, 8.53, 43.57], [1.53, 8.96, 43.56], [3.78, 6.36, 43.55], [0.6, 8.5, 41.93], [4.71, 0.68, 41.93], [0.44, 6.63, 41.93], [4.86, 9.21, 41.93], [1.63, 0.74, 40.29], [3.69, 8.51, 40.3], [1.54, 8.97, 40.3], [3.79, 6.34, 40.3], [0.6, 8.5, 38.66], [4.71, 0.68, 38.66], [0.44, 6.63, 38.66], [4.86, 9.21, 38.66], [1.63, 0.74, 37.02], [3.69, 8.51, 37.02], [1.54, 8.97, 37.02], [3.79, 6.34, 37.02], [0.6, 8.5, 35.38], [4.71, 0.68, 35.38], [0.44, 6.63, 35.38], [4.86, 9.21, 35.38], [1.63, 0.74, 33.74], [3.69, 8.51, 33.75], [1.54, 8.97, 33.75], [3.79, 6.34, 33.75], [0.6, 8.49, 32.12], [4.71, 0.69, 32.1], [0.45, 6.62, 32.08], [4.86, 9.22, 32.11], [1.66, 0.69, 30.37], [3.69, 8.53, 30.44], [1.54, 8.95, 30.48], [3.76, 6.36, 30.45], [0.47, 8.5, 28.97], [4.8, 0.7, 28.86], [0.42, 6.64, 28.78], [4.83, 9.27, 28.87], [1.71, 5.88, 46.73], [3.6, 3.28, 46.74], [1.57, 3.81, 46.76], [3.74, 1.21, 46.75], [0.62, 3.31, 45.22], [4.7, 5.91, 45.22], [0.43, 1.44, 45.23], [4.88, 4.04, 45.24], [1.62, 5.94, 43.56], [3.69, 3.33, 43.57], [1.53, 3.76, 43.56], [3.78, 1.15, 43.55], [0.6, 3.3, 41.93], [4.71, 5.88, 41.93], [0.44, 1.43, 41.93], [4.86, 4.01, 41.93], [1.63, 5.94, 40.29], [3.69, 3.31, 40.3], [1.54, 3.77, 40.3], [3.79, 1.14, 40.3], [0.6, 3.3, 38.66], [4.71, 5.88, 38.66], [0.44, 1.43, 38.66], [4.86, 4.01, 38.66], [1.63, 5.94, 37.02], [3.69, 3.31, 37.02], [1.54, 3.77, 37.02], [3.79, 1.14, 37.02], [0.6, 3.3, 35.38], [4.71, 5.88, 35.38], [0.44, 1.43, 35.38], [4.86, 4.01, 35.38], [1.63, 5.94, 33.74], [3.69, 3.31, 33.75], [1.54, 3.77, 33.75], [3.79, 1.14, 33.75], [0.59, 3.29, 32.23], [4.71, 5.88, 32.09], [0.46, 1.42, 32.08], [4.84, 4.0, 32.1], [1.63, 5.99, 30.37], [3.59, 3.32, 30.43], [1.54, 3.85, 30.66], [3.78, 1.17, 30.46], [0.3, 3.17, 29.54], [4.76, 5.83, 28.9], [0.45, 1.53, 28.86], [4.87, 4.02, 28.91]], "relaxed_positions_A": [[3.0, 5.2, 7.0], [4.67, 2.22, 7.59], [1.75, 2.94, 7.6], [5.59, 5.25, 7.58], [3.0, 1.73, 8.21], [3.01, 5.19, 9.44], [6.0, 3.48, 9.65], [3.01, 1.7, 10.06], [3.0, 5.2, 11.28], [1.5, 4.33, 11.9], [4.51, 4.33, 11.9], [0.0, 1.74, 11.9], [3.0, 1.73, 12.59], [6.01, 3.47, 13.99], [1.51, 0.87, 14.69], [4.5, 0.87, 14.69], [3.0, 3.46, 14.69], [3.0, 5.2, 15.31], [6.01, 3.47, 16.55], [3.0, 1.73, 16.85], [0.0, 0.0, 17.15], [0.0, 3.47, 18.39], [4.5, 2.6, 19.01], [1.51, 2.6, 19.01], [3.0, 0.01, 19.01], [0.0, 0.0, 19.71], [3.0, 1.73, 21.1], [1.51, 4.34, 21.8], [4.5, 4.34, 21.8], [0.0, 1.73, 21.8], [5.99, 3.48, 22.42], [3.76, 1.13, 23.94], [0.07, 10.12, 24.0], [5.74, 3.79, 24.2], [3.11, 1.68, 25.59], [1.37, 1.14, 25.66], [4.11, 1.03, 27.09], [3.02, 3.47, 25.72], [0.22, 3.36, 26.56], [6.0, 10.4, 7.0], [1.67, 7.42, 7.59], [4.75, 8.14, 7.6], [2.59, 0.05, 7.58], [6.01, 6.93, 8.21], [0.01, 10.39, 9.44], [3.0, 8.68, 9.65], [0.01, 6.9, 10.06], [0.0, 0.0, 11.28], [4.5, 9.53, 11.9], [1.51, 9.53, 11.9], [3.0, 6.94, 11.9], [0.0, 6.94, 12.59], [3.0, 8.67, 13.99], [4.51, 6.07, 14.69], [1.5, 6.07, 14.69], [0.0, 8.66, 14.69], [0.0, 10.4, 15.31], [3.0, 8.67, 16.55], [0.0, 6.94, 16.85], [3.0, 5.2, 17.15], [3.0, 8.67, 18.39], [1.5, 7.8, 19.01], [4.51, 7.8, 19.01], [0.0, 5.21, 19.01], [3.0, 5.2, 19.71], [6.01, 6.94, 21.1], [4.51, 9.54, 21.8], [1.5, 9.54, 21.8], [3.0, 6.93, 21.8], [2.99, 8.67, 22.43], [5.39, 7.69, 24.97], [3.43, 5.54, 24.31], [2.63, 8.52, 24.21], [0.2, 7.01, 26.55], [4.44, 6.27, 27.09], [1.39, 5.82, 25.93], [0.98, 8.67, 27.19], [3.4, 8.78, 26.67], [1.7, 0.69, 46.71], [3.58, 8.49, 46.72], [1.56, 9.02, 46.74], [3.72, 6.42, 46.73], [0.6, 8.52, 45.2], [4.68, 0.72, 45.2], [0.42, 6.66, 45.21], [4.87, 9.26, 45.22], [1.61, 0.75, 43.54], [3.67, 8.54, 43.55], [1.52, 8.97, 43.54], [3.77, 6.37, 43.54], [0.59, 8.51, 41.91], [4.7, 0.69, 41.91], [0.43, 6.64, 41.91], [4.84, 9.22, 41.91], [1.62, 0.75, 40.28], [3.67, 8.52, 40.28], [1.52, 8.98, 40.28], [3.77, 6.35, 40.28], [0.59, 8.51, 38.64], [4.7, 0.69, 38.64], [0.43, 6.64, 38.64], [4.84, 9.22, 38.64], [1.62, 0.75, 37.0], [3.67, 8.52, 37.0], [1.52, 8.98, 37.0], [3.77, 6.35, 37.0], [0.59, 8.51, 35.36], [4.7, 0.69, 35.36], [0.43, 6.64, 35.36], [4.84, 9.22, 35.36], [1.62, 0.75, 33.73], [3.67, 8.52, 33.73], [1.52, 8.98, 33.73], [3.77, 6.35, 33.73], [0.58, 8.5, 32.11], [4.7, 0.7, 32.07], [0.43, 6.63, 32.07], [4.84, 9.23, 32.09], [1.65, 0.69, 30.36], [3.68, 8.53, 30.42], [1.51, 8.94, 30.46], [3.75, 6.35, 30.42], [0.44, 8.51, 28.95], [4.8, 0.7, 28.81], [0.39, 6.66, 28.75], [4.8, 9.27, 28.83], [1.7, 5.89, 46.71], [3.58, 3.29, 46.72], [1.56, 3.82, 46.74], [3.72, 1.22, 46.73], [0.6, 3.32, 45.2], [4.68, 5.92, 45.2], [0.42, 1.45, 45.21], [4.87, 4.05, 45.22], [1.61, 5.95, 43.54], [3.67, 3.34, 43.55], [1.52, 3.77, 43.54], [3.77, 1.16, 43.54], [0.59, 3.31, 41.91], [4.7, 5.89, 41.91], [0.43, 1.44, 41.91], [4.84, 4.02, 41.91], [1.62, 5.95, 40.28], [3.67, 3.32, 40.28], [1.52, 3.78, 40.28], [3.77, 1.15, 40.28], [0.59, 3.31, 38.64], [4.7, 5.89, 38.64], [0.43, 1.44, 38.64], [4.84, 4.02, 38.64], [1.62, 5.95, 37.0], [3.67, 3.32, 37.0], [1.52, 3.78, 37.0], [3.77, 1.15, 37.0], [0.59, 3.31, 35.36], [4.7, 5.89, 35.36], [0.43, 1.44, 35.36], [4.84, 4.02, 35.36], [1.62, 5.95, 33.73], [3.67, 3.32, 33.73], [1.52, 3.78, 33.73], [3.77, 1.15, 33.73], [0.57, 3.3, 32.22], [4.69, 5.88, 32.07], [0.45, 1.43, 32.06], [4.83, 4.01, 32.07], [1.59, 6.0, 30.36], [3.56, 3.34, 30.41], [1.51, 3.85, 30.64], [3.77, 1.18, 30.42], [0.26, 3.14, 29.55], [4.74, 5.81, 28.85], [0.46, 1.52, 28.83], [4.86, 4.0, 28.87]], "largest_force_eV_per_A": 0.069}, "notes_on_the_results": {"warnings": ["The joined cell has rearranged, moving an atom of O in Ba₃Nb₂O₈ by 1.6 Å, and another search could end elsewhere."]}, "run_times": ["structure search with the learned potential PET-MAD and D3 (174 atoms): 461 s on 16 vCPUs (AMD EPYC).", "r²SCAN+rVV10 potentials and edges of a bulk crystal in our DFT code, 2 runs (8 to 13 atoms): 5 to 6 s each on 16 vCPUs (AMD EPYC).", "HSE06 band edges of a bulk crystal in our DFT code, 2 runs (8 to 13 atoms): 9 to 11 s each on 16 vCPUs (AMD EPYC).", "r²SCAN+rVV10 relaxation of a slab in our DFT code, 5 runs (78 to 174 atoms): 93 to 798 s each on 16 vCPUs (Intel Xeon).", "r²SCAN+rVV10 single point of a slab in our DFT code, 5 runs (78 to 174 atoms): 40 to 168 s each on 16 vCPUs (Intel Xeon)."]}